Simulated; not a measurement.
{"material": "F-43m InAs(110) on P4₂/mnm GeO₂(110)", "family": "junctions of semiconductors and insulators", "design": {"substrate": "GeO2", "film": "InAs", "fit": 1}, "method": "One abrupt interface between two stoichiometric slabs in vacuum, at 0 K, with the film strained to the substrate. Indices are on the axes of each space group's standard setting. Each crystal was relaxed beforehand in r²SCAN+rVV10 in VASP. The learned potential PET-MAD ranked its faces and endings, and with D3 chose the arrangement, and but for magnetic metals and some other magnets set the film's thinning and inner displacements and each slab's far face, which DFT holds as they are. r²SCAN+rVV10 in our DFT code (PAW, 480 eV, dipole correction) relaxed up to 6 Å on each side of the interface, and the same atoms of each slab alone, for up to three pairs of endings. The values are those of the pair with the highest work of separation less the cost of its two cuts, which is the potential's less what the bare slabs gain in DFT. Band edges are those of the unstrained bulk crystals in HSE06, plus any spin–orbit shift from r²SCAN in VASP, lined up by the atoms' potentials in each slab's middle, and followed to the interface along any field there.", "check_against_measurements": {"summary": "The valence offsets were compared with published measurements on 103 pairs, whatever face was measured, and the conduction offsets on 40, many of them derived from measured gaps. They were 0.91 and 0.93 eV off (root mean square). Half of the valence offsets were within 0.38 eV, but 19 missed by over 1 eV, and the worst by 3.9 eV. Sorted afterwards, those with a face that is said to be made neutral by a partly filled plane, or with a warning of a field, did no better than predicting no change, and those with a gap of over 6 eV were about 1.2 eV off. The work and the dipole are unchecked. About a fifth of the library was added after this comparison: most of its magnets, ordered alloys and semimetals, every crystal of over 24 atoms, and those with Pr, Nd or a noble gas.", "properties": {"valence offset": {"bar": "missed, with a mean error in a change of 0.92 eV, against a bar of 0.35 and 1.76 for predicting no change", "least_change_taken_as_resolved": "0.95 eV"}, "conduction offset": {"bar": "missed, with a mean error in a change of 0.70 eV, against a bar of 0.35 and 1.42 for predicting no change", "least_change_taken_as_resolved": "0.95 eV"}}}, "known_limit": "Our DFT code often warns that a k-mesh, which is shifted off Γ, lacks the crystal's symmetry. For 107 bulk crystals with that warning, the HSE06 gaps were within 0.1 eV of VASP's. Its effect on the slabs is untested.", "warnings": ["Nothing tests how far the two crystals would react in time, or whether this interface could be grown. Other faces, endings or oxygen contents can give very different values."], "caution": "Some of these results are doubtful; see the notes after them.", "substrate": {"formula": "GeO2", "space_group": "P4_2/mnm", "lattice_lengths_A": [4.4, 4.4, 2.875], "face": "(110)", "cells_in_the_ending": 1, "outer_planes_before_relaxing": "O, Ge₂O₂ at 1.2 Å, O at 2.4 Å", "on_the_relaxed_bare_face": "each element's outermost atom lies at a depth of 0.0 Å for O and 1.1 Å for Ge", "hse06_gap_eV": 3.75, "r2scan_rvv10_gap_without_spin_orbit_coupling_eV": 2.51, "spin_orbit_coupling_included": true, "bare_ionisation_energy_eV": 9.32, "bare_electron_affinity_eV": 5.57}, "film": {"formula": "InAs", "space_group": "F-43m", "lattice_lengths_A": [6.088, 6.088, 6.088], "face": "(110)", "cells_in_the_ending": 1, "outer_planes_before_relaxing": "InAs, InAs at 2.2 Å", "on_the_relaxed_bare_face": "each element's outermost atom lies at a depth of 0.0 Å for As and 0.7 Å for In", "note": "The lattice lengths are the unstrained crystal's, and the bare levels the strained film's.", "hse06_gap_eV": 0.29, "r2scan_rvv10_gap_without_spin_orbit_coupling_eV": 0.12, "spin_orbit_coupling_included": true, "bare_ionisation_energy_eV": 5.18, "bare_electron_affinity_eV": 4.89}, "fit": "2 cells of InAs(110) on 3 of GeO₂(110), with [001] along [1-10], in 53.7 Å² and 152 atoms; the film is strained by +2.2% and +0.2% in the plane and −1.0% along its normal", "values": {"valence_offset_eV": 2.69, "conduction_offset_eV": -0.76, "work_of_separation_J_per_m2": 1.12, "shortest_distance_across_A": 2.17, "interface_dipole_eV": -1.44, "alignment": "straddling (type I), with the lower conduction edge in InAs and the higher valence edge in InAs"}, "standard_errors": {}, "definitions": {"valence_offset_eV": "The film's valence edge less the substrate's.", "conduction_offset_eV": "The film's conduction edge less the substrate's.", "work_of_separation_J_per_m2": "The energy to part the interface into two relaxed slabs, with the film still strained.", "shortest_distance_across_A": "The shortest distance between an atom of the substrate and one of the film.", "interface_dipole_eV": "How far joining raises the film's levels against the substrate's, from where a common vacuum level puts them."}, "search": ["the learned potential PET-MAD, with D3's dispersion, relaxed 32 placings, and has a work of separation of 0.97 J/m² for this one", "GeO₂ ends, before relaxing and in one cell of its face, in O, Ge₂O₂ at 1.2 Å, O at 2.4 Å", "InAs ends, before relaxing and in one cell of its face, in InAs, InAs at 2.2 Å"], "other_endings": [], "bonding": "shortest distance across 2.17 Å (In–O, the film's atom first); contacts within 1.17 times their covalent radii and 0.7 Å of both atoms' shortest: In–O 3.7 per nm² at 2.17–2.40 Å, As–Ge 3.7 per nm² at 2.62–2.63 Å", "structure": {"cell_A": [[0.0, 6.222, 0.0], [-8.626, 0.0, 0.0], [0.0, 0.0, 56.0]], "symbols": "O Ge Ge O O O O Ge Ge O O O O Ge Ge O O O O Ge Ge O O O O Ge Ge O O O O Ge Ge O O O O Ge Ge O O O O Ge Ge O O O O Ge Ge O O O O Ge Ge O O O O Ge Ge O O O O Ge Ge O O O O Ge Ge O O O O Ge Ge O O O O Ge Ge O O O O Ge Ge O O O O Ge Ge O O O O Ge Ge O O O In As In As In As In As In As In As In As In As In As In As In As In As In As In As In As In As In As In As In As In As In As In As", "substrate_atoms": 108, "positions_from_the_learned_potential_A": [[-5.75, 0.0, 7.51], [-5.75, 3.11, 8.9], [-4.32, 6.22, 8.59], [-4.31, 1.96, 8.61], [-4.31, 4.26, 8.6], [-5.75, 6.22, 9.95], [-5.75, 3.11, 10.69], [-5.75, 6.22, 11.83], [-4.31, 3.11, 11.93], [-4.31, 5.0, 11.88], [-4.31, 1.22, 11.88], [-5.75, 3.11, 13.09], [-5.75, 0.0, 13.78], [-5.75, 3.11, 14.99], [-4.31, 0.0, 14.99], [-4.31, 1.9, 14.99], [-4.31, 4.32, 14.99], [-5.75, 0.0, 16.2], [-5.75, 3.11, 16.89], [-5.75, 0.0, 18.1], [-4.31, 3.11, 18.1], [-4.31, 5.01, 18.1], [-4.31, 1.21, 18.1], [-5.75, 3.11, 19.31], [-5.75, 0.0, 20.0], [-5.75, 3.11, 21.21], [-4.29, 0.0, 21.16], [-4.31, 1.9, 21.21], [-4.31, 4.33, 21.23], [-5.75, 0.03, 22.33], [-5.75, 3.08, 23.13], [-5.75, 0.02, 24.08], [-4.31, 3.11, 24.38], [-4.38, 5.02, 24.3], [-4.37, 1.19, 24.39], [-5.75, 3.14, 25.58], [-2.88, 0.0, 7.51], [-2.88, 3.11, 8.9], [-1.44, 6.22, 8.59], [-1.44, 1.96, 8.61], [-1.44, 4.26, 8.6], [-2.87, 6.22, 9.95], [-2.88, 3.11, 10.69], [-2.88, 6.22, 11.83], [-1.44, 3.11, 11.93], [-1.44, 5.0, 11.88], [-1.44, 1.22, 11.88], [-2.88, 3.11, 13.09], [-2.88, 0.0, 13.78], [-2.88, 3.11, 14.99], [-1.44, 0.0, 14.99], [-1.44, 1.9, 14.99], [-1.44, 4.32, 14.99], [-2.88, 0.0, 16.2], [-2.88, 3.11, 16.89], [-2.88, 0.0, 18.1], [-1.44, 3.11, 18.1], [-1.44, 5.01, 18.1], [-1.44, 1.21, 18.1], [-2.88, 3.11, 19.31], [-2.88, 0.0, 20.0], [-2.88, 3.11, 21.21], [-1.44, 0.0, 21.25], [-1.44, 1.9, 21.22], [-1.44, 4.33, 21.24], [-2.89, 0.01, 22.46], [-2.88, 3.08, 23.12], [-2.9, 6.21, 24.41], [-1.44, 3.06, 24.32], [-1.44, 5.01, 24.4], [-1.44, 1.17, 24.43], [-2.83, 3.12, 25.55], [-0.0, 0.0, 7.51], [-0.0, 3.11, 8.9], [-7.19, 6.22, 8.59], [-7.19, 1.96, 8.61], [-7.19, 4.26, 8.6], [-8.63, 6.22, 9.95], [-0.0, 3.11, 10.69], [-0.0, 6.22, 11.83], [-7.19, 3.11, 11.93], [-7.19, 5.0, 11.88], [-7.19, 1.22, 11.88], [0.0, 3.11, 13.09], [0.0, 0.0, 13.78], [0.0, 3.11, 14.99], [-7.19, 0.0, 14.99], [-7.19, 1.9, 14.99], [-7.19, 4.32, 14.99], [0.0, 0.0, 16.2], [0.0, 3.11, 16.89], [0.0, 0.0, 18.1], [-7.19, 3.11, 18.1], [-7.19, 5.01, 18.1], [-7.19, 1.21, 18.1], [0.0, 3.11, 19.31], [0.0, 0.0, 20.0], [-8.62, 3.11, 21.21], [-7.21, 0.0, 21.16], [-7.19, 1.9, 21.21], [-7.19, 4.33, 21.23], [-8.61, 0.01, 22.46], [-8.62, 3.08, 23.11], [-8.61, 6.21, 24.41], [-7.19, 3.11, 24.38], [-7.12, 5.02, 24.31], [-7.13, 1.19, 24.4], [-0.04, 3.12, 25.55], [-1.47, 4.8, 47.76], [-3.63, 6.09, 48.49], [-3.62, 1.25, 46.21], [-1.47, 2.78, 46.1], [-1.47, 4.39, 43.97], [-3.63, 5.94, 44.02], [-3.63, 1.26, 41.87], [-1.48, 2.8, 41.87], [-5.79, 4.37, 39.74], [-3.63, 5.91, 39.74], [-3.63, 1.26, 37.61], [-5.79, 2.8, 37.61], [-1.48, 4.37, 35.48], [-3.63, 5.91, 35.48], [-3.63, 1.26, 33.35], [-1.48, 2.8, 33.35], [-1.47, 4.44, 31.27], [-3.65, 5.93, 31.21], [-3.62, 1.27, 29.05], [-1.47, 2.72, 29.28], [-1.46, 4.2, 27.18], [-3.45, 5.9, 26.98], [-5.78, 4.8, 47.76], [-7.94, 6.09, 48.49], [-7.93, 1.25, 46.21], [-5.78, 2.78, 46.1], [-5.79, 4.39, 43.97], [-7.94, 5.94, 44.02], [-7.95, 1.26, 41.87], [-5.79, 2.8, 41.87], [-1.48, 4.37, 39.74], [-7.95, 5.91, 39.74], [-7.95, 1.26, 37.61], [-1.48, 2.8, 37.61], [-5.79, 4.37, 35.48], [-7.95, 5.91, 35.48], [-7.95, 1.26, 33.35], [-5.79, 2.8, 33.35], [-5.79, 4.37, 31.25], [-7.92, 5.93, 31.21], [-7.94, 1.27, 29.04], [-5.78, 2.79, 29.15], [-5.76, 4.56, 27.21], [-8.08, 5.9, 26.98]], "relaxed_positions_A": [[-5.75, 0.0, 7.51], [-5.75, 3.11, 8.9], [-4.32, 6.22, 8.59], [-4.31, 1.96, 8.61], [-4.31, 4.26, 8.6], [-5.75, 6.22, 9.95], [-5.75, 3.11, 10.69], [-5.75, 6.22, 11.83], [-4.31, 3.11, 11.93], [-4.31, 5.0, 11.88], [-4.31, 1.22, 11.88], [-5.75, 3.11, 13.09], [-5.75, 0.0, 13.78], [-5.75, 3.11, 14.99], [-4.31, 0.0, 14.99], [-4.31, 1.9, 14.99], [-4.31, 4.32, 14.99], [-5.75, 0.0, 16.2], [-5.75, 3.11, 16.89], [-5.75, 0.0, 18.1], [-4.31, 3.11, 18.1], [-4.31, 5.01, 18.1], [-4.31, 1.21, 18.1], [-5.75, 3.11, 19.31], [-5.75, 0.0, 20.0], [-5.75, 3.11, 21.23], [-4.29, -0.0, 21.17], [-4.31, 1.9, 21.2], [-4.31, 4.32, 21.22], [-5.75, 0.03, 22.33], [-5.75, 3.08, 23.13], [-5.75, 0.02, 24.09], [-4.31, 3.11, 24.39], [-4.37, 5.02, 24.29], [-4.37, 1.2, 24.39], [-5.75, 3.15, 25.58], [-2.88, 0.0, 7.51], [-2.88, 3.11, 8.9], [-1.44, 6.22, 8.59], [-1.44, 1.96, 8.61], [-1.44, 4.26, 8.6], [-2.87, 6.22, 9.95], [-2.88, 3.11, 10.69], [-2.88, 6.22, 11.83], [-1.44, 3.11, 11.93], [-1.44, 5.0, 11.88], [-1.44, 1.22, 11.88], [-2.88, 3.11, 13.09], [-2.88, 0.0, 13.78], [-2.88, 3.11, 14.99], [-1.44, 0.0, 14.99], [-1.44, 1.9, 14.99], [-1.44, 4.32, 14.99], [-2.88, 0.0, 16.2], [-2.88, 3.11, 16.89], [-2.88, 0.0, 18.1], [-1.44, 3.11, 18.1], [-1.44, 5.01, 18.1], [-1.44, 1.21, 18.1], [-2.88, 3.11, 19.31], [-2.88, 0.0, 20.0], [-2.88, 3.11, 21.22], [-1.44, -0.0, 21.26], [-1.43, 1.9, 21.22], [-1.43, 4.32, 21.23], [-2.89, -0.0, 22.46], [-2.89, 3.08, 23.11], [-2.9, 6.22, 24.43], [-1.44, 3.06, 24.32], [-1.44, 5.0, 24.4], [-1.44, 1.17, 24.42], [-2.84, 3.12, 25.55], [-0.0, 0.0, 7.51], [-0.0, 3.11, 8.9], [-7.19, 6.22, 8.59], [-7.19, 1.96, 8.61], [-7.19, 4.26, 8.6], [-8.63, 6.22, 9.95], [-0.0, 3.11, 10.69], [-0.0, 6.22, 11.83], [-7.19, 3.11, 11.93], [-7.19, 5.0, 11.88], [-7.19, 1.22, 11.88], [0.0, 3.11, 13.09], [0.0, 0.0, 13.78], [0.0, 3.11, 14.99], [-7.19, 0.0, 14.99], [-7.19, 1.9, 14.99], [-7.19, 4.32, 14.99], [0.0, 0.0, 16.2], [0.0, 3.11, 16.89], [0.0, 0.0, 18.1], [-7.19, 3.11, 18.1], [-7.19, 5.01, 18.1], [-7.19, 1.21, 18.1], [0.0, 3.11, 19.31], [0.0, 0.0, 20.0], [-8.62, 3.11, 21.22], [-7.21, -0.0, 21.17], [-7.19, 1.9, 21.19], [-7.19, 4.32, 21.22], [-8.61, 0.01, 22.47], [-8.62, 3.08, 23.11], [-8.61, 6.21, 24.44], [-7.2, 3.1, 24.39], [-7.13, 5.02, 24.29], [-7.13, 1.2, 24.39], [-0.04, 3.11, 25.54], [-1.46, 4.8, 47.78], [-3.61, 6.09, 48.51], [-3.61, 1.25, 46.24], [-1.45, 2.78, 46.13], [-1.46, 4.39, 43.99], [-3.61, 5.94, 44.05], [-3.62, 1.26, 41.9], [-1.46, 2.8, 41.9], [-5.78, 4.37, 39.77], [-3.62, 5.91, 39.77], [-3.62, 1.26, 37.64], [-5.78, 2.8, 37.64], [-1.46, 4.37, 35.51], [-3.62, 5.91, 35.51], [-3.62, 1.26, 33.38], [-1.46, 2.8, 33.38], [-1.46, 4.44, 31.3], [-3.65, 5.93, 31.22], [-3.61, 1.28, 29.06], [-1.46, 2.72, 29.31], [-1.46, 4.19, 27.21], [-3.44, 5.91, 26.98], [-5.77, 4.8, 47.78], [-7.92, 6.09, 48.51], [-7.92, 1.25, 46.24], [-5.77, 2.78, 46.13], [-5.77, 4.39, 43.99], [-7.93, 5.94, 44.05], [-7.93, 1.26, 41.9], [-5.78, 2.8, 41.9], [-1.46, 4.37, 39.77], [-7.93, 5.91, 39.77], [-7.93, 1.26, 37.64], [-1.46, 2.8, 37.64], [-5.78, 4.37, 35.51], [-7.93, 5.91, 35.51], [-7.93, 1.26, 33.38], [-5.78, 2.8, 33.38], [-5.77, 4.36, 31.28], [-7.9, 5.93, 31.22], [-7.93, 1.28, 29.05], [-5.77, 2.81, 29.14], [-5.76, 4.58, 27.21], [-8.09, 5.9, 26.99]], "largest_force_eV_per_A": 0.152}, "notes_on_the_results": {"warnings": ["r²SCAN all but closes InAs's gap, so its edges are less sure."]}, "run_times": ["structure search with the learned potential PET-MAD and D3 (152 atoms): 669 s on 16 vCPUs (AMD EPYC).", "r²SCAN+rVV10 potentials and edges of a bulk crystal in our DFT code, 2 runs (2 to 6 atoms): 4 s each on 16 vCPUs (AMD EPYC).", "HSE06 band edges of a bulk crystal in our DFT code, 2 runs (2 to 6 atoms): 5 to 6 s each on 16 vCPUs (AMD EPYC).", "r²SCAN+rVV10 relaxation of a slab in our DFT code, 3 runs (44 to 152 atoms): 37 to 758 s each on 16 vCPUs (AMD EPYC).", "r²SCAN+rVV10 single point of a slab in our DFT code, 3 runs (44 to 152 atoms): 60 to 340 s each on 16 vCPUs (AMD EPYC, Intel Xeon)."]}